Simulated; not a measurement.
{"series": "Thermal ALD from Co(Me-amd)2 and AlH3(N(CH3)3)", "what_changes": "the film or its face", "about": "These values are gathered from the members' own records, and the series may have further members that aren't given here. A pair of members is compared in the methods that have both. The methods disagree on it if two put it in opposite orders, each by more than any stated margin, and it's otherwise too close to tell if one is within that margin. Signs are counted likewise. A percentage is null where the mean size is within the margin. Agreement between methods doesn't show that they're right.", "quantities": [{"quantity": "the lowest temperature at which one dose of the precursor by itself leaves a C atom a nm² in broken ligands, in K", "methods_and_checks": ["Our own mean-field simulations of thermal ALD on one face of the film, every 25 °C from 50 to 650 °C, with rate constants from plane-wave DFT: rev-vdW-DF2's structures and vibrations, and each functional's single points. Doses are 10 Pa of the precursor for 2 s and 100 Pa of each co-reactant for 10 s. optB88-vdW is close kin to rev-vdW-DF2, and RPBE has no dispersion, which can give a molecule a false barrier to landing. The model has only the film's own surface and buries free carbon only where a quantity says so, so it can miss the decomposition that ends a real window. It assumes that by-products never return, so that an uphill cycle can run, that a dose of Si or B limits itself, and that just one layer of a compound film can react in a cycle, and mixes freely. It also assumes that H and a co-reactant's own species don't crowd the precursor's, though in DFT's layers they do. Many windows rest on that, so a note gives rev-vdW-DF2's value with shared crowding where it differs. Each cycle has its own list of steps, whose choice can change a carbon-bearing precursor's growth hundreds of times, and decide whether there is any. A full layer can jam, since a step's products need their whole size in it, which can give a false lack of growth. Growth can be very sensitive to those sizes: making one residue 7% smaller cut one cycle's a hundredfold, and giving fragments that differ only in H their own sizes, in place of one, moved some onsets by over 200 K, in several functionals alike. Growth counts as the film's where it's near its composition, the precursor doesn't go on depositing with its residues, and no one foreign solid stays favoured, with over one atom a nm² of its foreign elements on the face, through all the doses (in unlimited growth, the precursor's) of the last cycle, or of most of the last ones where they swing. One usually is after some dose, so a real film may be impure. Growth doesn't count as self-limited where a longer dose of the precursor, or of a co-reactant with Al or Zn, was found to raise the deposit steeply, to several layers. All four functionals put every checked deposition from a halide, a carbonyl or RuO4 too far uphill, by about half of its enthalpy's mean size, so a lack of growth, or etching, may be false even where they agree. This model missed our pass mark against published processes (70% of each outcome right, and temperatures within 50 K, better than guessing their median and 75% in order). So did an earlier version, whose cases guided its changes. It ran at its own doses, on flat faces, and is fitted to no case, but wasn't built blind to any. Growth counted, self-limited or not, at any temperature that the paper tried, unless one foreign solid stayed favoured. The figures are rev-vdW-DF2's. Its new cases are too few for a pass. Of 6 processes that grew the metal, it grew it in 3, but all of those are just old cases with one more dose. In 6 that grew an oxide or a nitride, it grew no metal, but nothing else either. For 7 precursors, its temperatures of decomposition were a mean 219 K from the published ones (42% of the absolute temperature; +162 K with its sign), or 120 K (23%; +40 K) if their carbon can become graphite, against 85 K for guessing their median. Many of the published ones are only upper bounds, and one is disputed. On the old cases, which are no test of the changes, it grew the metal in 19 of the 24 that did (RPBE in 4, and rev-vdW-DF2 in 2 if every adsorbate crowds every other), and wrongly in 3 of the 11 that didn't. It was off by 78 K (16%; +58 K) in 18 lowest reported temperatures of growth, against 47 K for guessing, and by 267 K (50%; +255 K) in 8 of decomposition, or 126 K (24%; +37 K) with graphite, against 86 K. Temperatures outside 50 to 650 °C count as those ends, and without graphite 9 of the 15 precursors didn't decompose below 650 °C. Most of the processes that grew the metal burn the ligands of Ru, Rh or Ir, and none confirms the model's growth from a chloride, or of a silicide or an aluminide. The model also missed our pass mark on published processes for Co, Cu, Ni, Pt, W and four nitrides, with no silicide or aluminide among them. They were listed beforehand, but the model was then changed after runs on closely related cycles, and a few weren't calculated. In rev-vdW-DF2 it grew the metal in 13 of 15 that did (7 if every adsorbate crowds every other, and 4 in RPBE), though two of those were only a Cu precursor's own decomposition. The count stayed at 13 until more of nitrogen's steps were added, which made it 14, but that came after these results had been seen, so the gain is no test. It grew the metal in just 2 of 12 more that had been set aside as poorer tests. It grew a conducting nitride in 2 of 10 that did, and only from 450 °C. Of 28 that gave an oxide, another nitride or nothing, it wrongly grew the conductor in 11 (4 with that crowding), and nothing in 14. With O₂ or O₃ as the only co-reactant, all 12 processes of Co, Cu, Ni and W really gave oxides, but it gave the metal in 7. It was off by a mean 122 K (23% of the absolute temperature; +89 K with its sign) in 11 lowest reported temperatures of growth, most of all on the nitrides, against 79 K for guessing their median. In 11 temperatures of decomposition, many only bounds and none on Cu or Ni, it was off by 264 K (51%; +264 K), or 135 K (26%; +84 K) with graphite, against 66 K. Those figures count as 650 °C the 2 that didn't grow below that, and the 7 that didn't decompose (1 with graphite)."], "members": [{"member": "Co(0001)", "note": "None up to 923 K in RPBE. Perhaps lower in rev-vdW-DF2, r²SCAN+rVV10 and optB88-vdW. The precursor's carbon has no sink in the model's main runs, so any that stays shuts the face, and limits the growth by assumption. A lack of deposition by the precursor alone, or a window's upper end, is therefore no sign that it's stable. In the other limit, if its carbon can also become graphite with no barrier, which may be too easy, the precursor alone first goes on depositing at 250 °C in rev-vdW-DF2. Only bare C atoms and chains become graphite, so any other fragments can jam the face, and delay that by over 100 K. Each functional takes free Co(Me-amd)2 at its own lowest spin, with 1 unpaired electron in rev-vdW-DF2, but 3 in r²SCAN+rVV10. On the face they all began from rev-vdW-DF2's spin, so one that favours another may bind it too weakly, by up to several tenths of an eV. Near or below the simulated amounts of C*, DFT's layers rebuild the face or react, so their saturation is unsure, and a real face may go on reacting.", "rev-vdW-DF2": 323.0, "r²SCAN+rVV10": 323.0, "optB88-vdW": 323.0}, {"member": "CoAl(110)", "note": "Perhaps lower in rev-vdW-DF2, r²SCAN+rVV10, optB88-vdW and RPBE. The precursor's carbon has no sink in the model's main runs, so any that stays shuts the face, and limits the growth by assumption. A lack of deposition by the precursor alone, or a window's upper end, is therefore no sign that it's stable. In the other limit, if its carbon can also become graphite with no barrier, which may be too easy, the precursor alone first goes on depositing at 150 °C in rev-vdW-DF2. Only bare C atoms and chains become graphite, so any other fragments can jam the face, and delay that by over 100 K. Each functional takes free Co(Me-amd)2 at its own lowest spin, with 1 unpaired electron in rev-vdW-DF2, but 3 in r²SCAN+rVV10. On the face they all began from rev-vdW-DF2's spin, so one that favours another may bind it too weakly, by up to several tenths of an eV.", "rev-vdW-DF2": 323.0, "r²SCAN+rVV10": 323.0, "optB88-vdW": 323.0, "RPBE": 323.0}], "agreement": {"margin": 25.0, "all methods but RPBE": {"on_each_member's_sign": {"agree": 2, "disagree": 0}, "on_each_pair's_order": {"agree": 0, "disagree": 0, "too_close_to_tell": 1}}, "all methods": {"on_each_member's_sign": {"agree": 2, "disagree": 0}, "on_each_pair's_order": {"agree": 0, "disagree": 0, "too_close_to_tell": 1}}, "r²SCAN+rVV10 against rev-vdW-DF2": {"on_each_member's_sign": {"agree": 2, "disagree": 0}, "on_each_pair's_order": {"agree": 0, "disagree": 0, "too_close_to_tell": 1}, "mean_difference": 0.0, "mean_absolute_difference_as_percent_of_the_mean_size": 0.0, "mean_absolute_difference_in_changes_between_members_as_percent_of_their_mean_size": null}, "optB88-vdW against rev-vdW-DF2": {"on_each_member's_sign": {"agree": 2, "disagree": 0}, "on_each_pair's_order": {"agree": 0, "disagree": 0, "too_close_to_tell": 1}, "mean_difference": 0.0, "mean_absolute_difference_as_percent_of_the_mean_size": 0.0, "mean_absolute_difference_in_changes_between_members_as_percent_of_their_mean_size": null}}}, {"quantity": "the lowest temperature at which the precursor by itself goes on depositing if its carbon can also become graphite with no barrier, in K", "methods_and_checks": ["Our own mean-field simulations of thermal ALD on one face of the film, every 25 °C from 50 to 650 °C, with rate constants from plane-wave DFT: rev-vdW-DF2's structures and vibrations, and each functional's single points. Doses are 10 Pa of the precursor for 2 s and 100 Pa of each co-reactant for 10 s. optB88-vdW is close kin to rev-vdW-DF2, and RPBE has no dispersion, which can give a molecule a false barrier to landing. The model has only the film's own surface and buries free carbon only where a quantity says so, so it can miss the decomposition that ends a real window. It assumes that by-products never return, so that an uphill cycle can run, that a dose of Si or B limits itself, and that just one layer of a compound film can react in a cycle, and mixes freely. It also assumes that H and a co-reactant's own species don't crowd the precursor's, though in DFT's layers they do. Many windows rest on that, so a note gives rev-vdW-DF2's value with shared crowding where it differs. Each cycle has its own list of steps, whose choice can change a carbon-bearing precursor's growth hundreds of times, and decide whether there is any. A full layer can jam, since a step's products need their whole size in it, which can give a false lack of growth. Growth can be very sensitive to those sizes: making one residue 7% smaller cut one cycle's a hundredfold, and giving fragments that differ only in H their own sizes, in place of one, moved some onsets by over 200 K, in several functionals alike. Growth counts as the film's where it's near its composition, the precursor doesn't go on depositing with its residues, and no one foreign solid stays favoured, with over one atom a nm² of its foreign elements on the face, through all the doses (in unlimited growth, the precursor's) of the last cycle, or of most of the last ones where they swing. One usually is after some dose, so a real film may be impure. Growth doesn't count as self-limited where a longer dose of the precursor, or of a co-reactant with Al or Zn, was found to raise the deposit steeply, to several layers. All four functionals put every checked deposition from a halide, a carbonyl or RuO4 too far uphill, by about half of its enthalpy's mean size, so a lack of growth, or etching, may be false even where they agree. This model missed our pass mark against published processes (70% of each outcome right, and temperatures within 50 K, better than guessing their median and 75% in order). So did an earlier version, whose cases guided its changes. It ran at its own doses, on flat faces, and is fitted to no case, but wasn't built blind to any. Growth counted, self-limited or not, at any temperature that the paper tried, unless one foreign solid stayed favoured. The figures are rev-vdW-DF2's. Its new cases are too few for a pass. Of 6 processes that grew the metal, it grew it in 3, but all of those are just old cases with one more dose. In 6 that grew an oxide or a nitride, it grew no metal, but nothing else either. For 7 precursors, its temperatures of decomposition were a mean 219 K from the published ones (42% of the absolute temperature; +162 K with its sign), or 120 K (23%; +40 K) if their carbon can become graphite, against 85 K for guessing their median. Many of the published ones are only upper bounds, and one is disputed. On the old cases, which are no test of the changes, it grew the metal in 19 of the 24 that did (RPBE in 4, and rev-vdW-DF2 in 2 if every adsorbate crowds every other), and wrongly in 3 of the 11 that didn't. It was off by 78 K (16%; +58 K) in 18 lowest reported temperatures of growth, against 47 K for guessing, and by 267 K (50%; +255 K) in 8 of decomposition, or 126 K (24%; +37 K) with graphite, against 86 K. Temperatures outside 50 to 650 °C count as those ends, and without graphite 9 of the 15 precursors didn't decompose below 650 °C. Most of the processes that grew the metal burn the ligands of Ru, Rh or Ir, and none confirms the model's growth from a chloride, or of a silicide or an aluminide. The model also missed our pass mark on published processes for Co, Cu, Ni, Pt, W and four nitrides, with no silicide or aluminide among them. They were listed beforehand, but the model was then changed after runs on closely related cycles, and a few weren't calculated. In rev-vdW-DF2 it grew the metal in 13 of 15 that did (7 if every adsorbate crowds every other, and 4 in RPBE), though two of those were only a Cu precursor's own decomposition. The count stayed at 13 until more of nitrogen's steps were added, which made it 14, but that came after these results had been seen, so the gain is no test. It grew the metal in just 2 of 12 more that had been set aside as poorer tests. It grew a conducting nitride in 2 of 10 that did, and only from 450 °C. Of 28 that gave an oxide, another nitride or nothing, it wrongly grew the conductor in 11 (4 with that crowding), and nothing in 14. With O₂ or O₃ as the only co-reactant, all 12 processes of Co, Cu, Ni and W really gave oxides, but it gave the metal in 7. It was off by a mean 122 K (23% of the absolute temperature; +89 K with its sign) in 11 lowest reported temperatures of growth, most of all on the nitrides, against 79 K for guessing their median. In 11 temperatures of decomposition, many only bounds and none on Cu or Ni, it was off by 264 K (51%; +264 K), or 135 K (26%; +84 K) with graphite, against 66 K. Those figures count as 650 °C the 2 that didn't grow below that, and the 7 that didn't decompose (1 with graphite)."], "members": [{"member": "Co(0001)", "note": "No temperature can be given in RPBE. The precursor's carbon has no sink in the model's main runs, so any that stays shuts the face, and limits the growth by assumption. A lack of deposition by the precursor alone, or a window's upper end, is therefore no sign that it's stable. In the other limit, if its carbon can also become graphite with no barrier, which may be too easy, the precursor alone first goes on depositing at 250 °C in rev-vdW-DF2. Only bare C atoms and chains become graphite, so any other fragments can jam the face, and delay that by over 100 K. Each functional takes free Co(Me-amd)2 at its own lowest spin, with 1 unpaired electron in rev-vdW-DF2, but 3 in r²SCAN+rVV10. On the face they all began from rev-vdW-DF2's spin, so one that favours another may bind it too weakly, by up to several tenths of an eV. Near or below the simulated amounts of C*, DFT's layers rebuild the face or react, so their saturation is unsure, and a real face may go on reacting.", "rev-vdW-DF2": 523.0, "r²SCAN+rVV10": 573.0, "optB88-vdW": 548.0}, {"member": "CoAl(110)", "note": "No temperature can be given in RPBE. With shared crowding, 473 K. The precursor's carbon has no sink in the model's main runs, so any that stays shuts the face, and limits the growth by assumption. A lack of deposition by the precursor alone, or a window's upper end, is therefore no sign that it's stable. In the other limit, if its carbon can also become graphite with no barrier, which may be too easy, the precursor alone first goes on depositing at 150 °C in rev-vdW-DF2. Only bare C atoms and chains become graphite, so any other fragments can jam the face, and delay that by over 100 K. Each functional takes free Co(Me-amd)2 at its own lowest spin, with 1 unpaired electron in rev-vdW-DF2, but 3 in r²SCAN+rVV10. On the face they all began from rev-vdW-DF2's spin, so one that favours another may bind it too weakly, by up to several tenths of an eV.", "rev-vdW-DF2": 423.0, "r²SCAN+rVV10": 498.0, "optB88-vdW": 423.0}], "agreement": {"margin": 25.0, "all methods": {"on_each_member's_sign": {"agree": 2, "disagree": 0}, "on_each_pair's_order": {"agree": 1, "disagree": 0}}, "r²SCAN+rVV10 against rev-vdW-DF2": {"on_each_member's_sign": {"agree": 2, "disagree": 0}, "on_each_pair's_order": {"agree": 1, "disagree": 0}, "mean_difference": 62.5, "mean_absolute_difference_as_percent_of_the_mean_size": 13.2, "mean_absolute_difference_in_changes_between_members_as_percent_of_their_mean_size": 25.0}, "optB88-vdW against rev-vdW-DF2": {"on_each_member's_sign": {"agree": 2, "disagree": 0}, "on_each_pair's_order": {"agree": 1, "disagree": 0}, "mean_difference": 12.5, "mean_absolute_difference_as_percent_of_the_mean_size": 2.6, "mean_absolute_difference_in_changes_between_members_as_percent_of_their_mean_size": 25.0}}}, {"quantity": "the width of the film's window of self-limited growth up to 400 °C, in K (25 for each temperature in it)", "methods_and_checks": ["Our own mean-field simulations of thermal ALD on one face of the film, every 25 °C from 50 to 650 °C, with rate constants from plane-wave DFT: rev-vdW-DF2's structures and vibrations, and each functional's single points. Doses are 10 Pa of the precursor for 2 s and 100 Pa of each co-reactant for 10 s. optB88-vdW is close kin to rev-vdW-DF2, and RPBE has no dispersion, which can give a molecule a false barrier to landing. The model has only the film's own surface and buries free carbon only where a quantity says so, so it can miss the decomposition that ends a real window. It assumes that by-products never return, so that an uphill cycle can run, that a dose of Si or B limits itself, and that just one layer of a compound film can react in a cycle, and mixes freely. It also assumes that H and a co-reactant's own species don't crowd the precursor's, though in DFT's layers they do. Many windows rest on that, so a note gives rev-vdW-DF2's value with shared crowding where it differs. Each cycle has its own list of steps, whose choice can change a carbon-bearing precursor's growth hundreds of times, and decide whether there is any. A full layer can jam, since a step's products need their whole size in it, which can give a false lack of growth. Growth can be very sensitive to those sizes: making one residue 7% smaller cut one cycle's a hundredfold, and giving fragments that differ only in H their own sizes, in place of one, moved some onsets by over 200 K, in several functionals alike. Growth counts as the film's where it's near its composition, the precursor doesn't go on depositing with its residues, and no one foreign solid stays favoured, with over one atom a nm² of its foreign elements on the face, through all the doses (in unlimited growth, the precursor's) of the last cycle, or of most of the last ones where they swing. One usually is after some dose, so a real film may be impure. Growth doesn't count as self-limited where a longer dose of the precursor, or of a co-reactant with Al or Zn, was found to raise the deposit steeply, to several layers. All four functionals put every checked deposition from a halide, a carbonyl or RuO4 too far uphill, by about half of its enthalpy's mean size, so a lack of growth, or etching, may be false even where they agree. This model missed our pass mark against published processes (70% of each outcome right, and temperatures within 50 K, better than guessing their median and 75% in order). So did an earlier version, whose cases guided its changes. It ran at its own doses, on flat faces, and is fitted to no case, but wasn't built blind to any. Growth counted, self-limited or not, at any temperature that the paper tried, unless one foreign solid stayed favoured. The figures are rev-vdW-DF2's. Its new cases are too few for a pass. Of 6 processes that grew the metal, it grew it in 3, but all of those are just old cases with one more dose. In 6 that grew an oxide or a nitride, it grew no metal, but nothing else either. For 7 precursors, its temperatures of decomposition were a mean 219 K from the published ones (42% of the absolute temperature; +162 K with its sign), or 120 K (23%; +40 K) if their carbon can become graphite, against 85 K for guessing their median. Many of the published ones are only upper bounds, and one is disputed. On the old cases, which are no test of the changes, it grew the metal in 19 of the 24 that did (RPBE in 4, and rev-vdW-DF2 in 2 if every adsorbate crowds every other), and wrongly in 3 of the 11 that didn't. It was off by 78 K (16%; +58 K) in 18 lowest reported temperatures of growth, against 47 K for guessing, and by 267 K (50%; +255 K) in 8 of decomposition, or 126 K (24%; +37 K) with graphite, against 86 K. Temperatures outside 50 to 650 °C count as those ends, and without graphite 9 of the 15 precursors didn't decompose below 650 °C. Most of the processes that grew the metal burn the ligands of Ru, Rh or Ir, and none confirms the model's growth from a chloride, or of a silicide or an aluminide. The model also missed our pass mark on published processes for Co, Cu, Ni, Pt, W and four nitrides, with no silicide or aluminide among them. They were listed beforehand, but the model was then changed after runs on closely related cycles, and a few weren't calculated. In rev-vdW-DF2 it grew the metal in 13 of 15 that did (7 if every adsorbate crowds every other, and 4 in RPBE), though two of those were only a Cu precursor's own decomposition. The count stayed at 13 until more of nitrogen's steps were added, which made it 14, but that came after these results had been seen, so the gain is no test. It grew the metal in just 2 of 12 more that had been set aside as poorer tests. It grew a conducting nitride in 2 of 10 that did, and only from 450 °C. Of 28 that gave an oxide, another nitride or nothing, it wrongly grew the conductor in 11 (4 with that crowding), and nothing in 14. With O₂ or O₃ as the only co-reactant, all 12 processes of Co, Cu, Ni and W really gave oxides, but it gave the metal in 7. It was off by a mean 122 K (23% of the absolute temperature; +89 K with its sign) in 11 lowest reported temperatures of growth, most of all on the nitrides, against 79 K for guessing their median. In 11 temperatures of decomposition, many only bounds and none on Cu or Ni, it was off by 264 K (51%; +264 K), or 135 K (26%; +84 K) with graphite, against 66 K. Those figures count as 650 °C the 2 that didn't grow below that, and the 7 that didn't decompose (1 with graphite)."], "members": [{"member": "Co(0001)", "note": "The precursor's carbon has no sink in the model's main runs, so any that stays shuts the face, and limits the growth by assumption. A lack of deposition by the precursor alone, or a window's upper end, is therefore no sign that it's stable. In the other limit, if its carbon can also become graphite with no barrier, which may be too easy, the precursor alone first goes on depositing at 250 °C in rev-vdW-DF2. Only bare C atoms and chains become graphite, so any other fragments can jam the face, and delay that by over 100 K. Each functional takes free Co(Me-amd)2 at its own lowest spin, with 1 unpaired electron in rev-vdW-DF2, but 3 in r²SCAN+rVV10. On the face they all began from rev-vdW-DF2's spin, so one that favours another may bind it too weakly, by up to several tenths of an eV. Near or below the simulated amounts of C*, DFT's layers rebuild the face or react, so their saturation is unsure, and a real face may go on reacting.", "rev-vdW-DF2": 0.0, "r²SCAN+rVV10": 0.0, "optB88-vdW": 0.0, "RPBE": 0.0}, {"member": "CoAl(110)", "note": "The precursor's carbon has no sink in the model's main runs, so any that stays shuts the face, and limits the growth by assumption. A lack of deposition by the precursor alone, or a window's upper end, is therefore no sign that it's stable. In the other limit, if its carbon can also become graphite with no barrier, which may be too easy, the precursor alone first goes on depositing at 150 °C in rev-vdW-DF2. Only bare C atoms and chains become graphite, so any other fragments can jam the face, and delay that by over 100 K. Each functional takes free Co(Me-amd)2 at its own lowest spin, with 1 unpaired electron in rev-vdW-DF2, but 3 in r²SCAN+rVV10. On the face they all began from rev-vdW-DF2's spin, so one that favours another may bind it too weakly, by up to several tenths of an eV. In rev-vdW-DF2 at 325 to 375 °C a dose converts or removes nearly all of the main solid in the one layer within reach, so with a deeper reach it might go on.", "rev-vdW-DF2": 0.0, "r²SCAN+rVV10": 0.0, "optB88-vdW": 0.0, "RPBE": 0.0}], "agreement": {"margin": 25.0, "all methods but RPBE": {"on_each_member's_sign": {"agree": 0, "disagree": 0, "too_close_to_tell": 2}, "on_each_pair's_order": {"agree": 0, "disagree": 0, "too_close_to_tell": 1}}, "all methods": {"on_each_member's_sign": {"agree": 0, "disagree": 0, "too_close_to_tell": 2}, "on_each_pair's_order": {"agree": 0, "disagree": 0, "too_close_to_tell": 1}}, "r²SCAN+rVV10 against rev-vdW-DF2": {"on_each_member's_sign": {"agree": 0, "disagree": 0, "too_close_to_tell": 2}, "on_each_pair's_order": {"agree": 0, "disagree": 0, "too_close_to_tell": 1}, "mean_difference": 0.0, "mean_absolute_difference_as_percent_of_the_mean_size": null, "mean_absolute_difference_in_changes_between_members_as_percent_of_their_mean_size": null}, "optB88-vdW against rev-vdW-DF2": {"on_each_member's_sign": {"agree": 0, "disagree": 0, "too_close_to_tell": 2}, "on_each_pair's_order": {"agree": 0, "disagree": 0, "too_close_to_tell": 1}, "mean_difference": 0.0, "mean_absolute_difference_as_percent_of_the_mean_size": null, "mean_absolute_difference_in_changes_between_members_as_percent_of_their_mean_size": null}, "RPBE against rev-vdW-DF2": {"on_each_member's_sign": {"agree": 0, "disagree": 0, "too_close_to_tell": 2}, "on_each_pair's_order": {"agree": 0, "disagree": 0, "too_close_to_tell": 1}, "mean_difference": 0.0, "mean_absolute_difference_as_percent_of_the_mean_size": null, "mean_absolute_difference_in_changes_between_members_as_percent_of_their_mean_size": null}}}]}